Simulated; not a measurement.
{"formula": "Gd2YTe4", "space_group": "P2/m", "property": "magnetic ground state among collinear orders", "method": {"name": "r²SCAN+rVV10", "program": "dft", "known_error": "On compounds whose moments are Gd's in our tests, it told rightly whether a magnet has a net moment or is an antiferromagnet in 74 of 88, and gave a net moment to 14 of the 68 antiferromagnets. Its competing phases and elements may have used any of our builds. Put on one zero, their energies agreed within 0.13 meV per atom in nine of ten, but about one magnetic run in fifty ended in another state."}, "notes": ["The moments are spins alone, and a site's is that within a sphere whose radius is about 0.4 of its atom's shortest bond.", "A label such as Gd1 counts that element's sites, in the structure's order.", "The values with spin–orbit coupling rest on a further run, with no atom moved and the spins started along c. All the others leave it out."], "caution": "Some of these results are doubtful; see the notes after them.", "structure": {"cell": {"a": 7.482, "b": 4.351, "c": 7.488, "beta": 108.65}, "sites": [["Gd", "1a", 0, 0, 0], ["Gd", "1f", 0, 0.5, 0.5], ["Y", "1e", 0.5, 0.5, 0], ["Te", "2m", 0.2601, 0, 0.7434], ["Te", "2n", 0.2549, 0.5, 0.2529]], "relaxed_in": "r²SCAN+rVV10", "starting_structure": "a guess, made by putting other elements into another crystal's structure, and relaxing or resizing it with learned potentials"}, "values": {"magnetic_order": "antiferromagnetic", "kind_of_order_is_decided_in_this_method": true, "net_moment_μB_per_formula_unit": 0.0, "site_moments_μB": {"Gd1": [7.09, -7.09], "Gd2": [7.1, -7.1], "Te1": [0.03, -0.03], "Te2": [0.04, -0.04]}, "with_spin_orbit": {"sizes_of_spin_moments_μB": {"Gd": 7.06}}, "without_it_on_the_same_k_points": {"sizes_of_spin_moments_μB": {"Gd": 7.09}}, "list_of_orders": [{"order": "the ground state's order (spins opposed in none of the Gd1–Gd2 pairs at 4.33 Å, none of the Gd1–Gd1 pairs at 4.35 Å and half at 7.48 Å)", "energy_meV_per_magnetic_atom": -8.1}, {"order": "spins opposed in half of the Gd1–Gd2 pairs at 4.33 Å, none of the Gd1–Gd1 pairs at 4.35 Å and half at 7.48 Å", "energy_meV_per_magnetic_atom": -3.0}, {"order": "spins opposed in half of the Gd1–Gd2 pairs at 4.33 Å, all of the Gd1–Gd1 pairs at 4.35 Å and half at 7.48 Å", "energy_meV_per_magnetic_atom": -0.7}, {"order": "parallel spins", "energy_meV_per_magnetic_atom": 0}, {"order": "spins opposed in all of the Gd1–Gd2 pairs at 4.33 Å, none of the Gd1–Gd1 pairs at 4.35 Å and half at 7.48 Å", "energy_meV_per_magnetic_atom": 0.9}]}, "ground_state": {"method": "r²SCAN+rVV10", "program": "dft", "energy_above_hull_meV_per_atom": 0}, "notes_on_the_results": {"notes": ["By their coarse meshes of k-points, the list's energies can be several meV off.", "Spins are parallel out to 4.35 Å, and opposed in half of the Gd1–Gd1 pairs at 7.48 Å and in half of the Gd2–Gd2 pairs at 7.48 Å. The spins form alternating (100) layers, 7.1 Å apart.", "This is the lowest state found from 12 collinear starts. The list's distances and energies, per Gd, are from rougher runs with fewer k-points, on the structure relaxed from parallel spins. With the full k-points, and relaxed only where that promised a gain, this state lies 8.4 meV per Gd below parallel spins. Relaxing this order promised next to no gain, so its structure is the one to which the parallel start relaxed. The list leaves out further states, from −0.3 up.", "r²SCAN+rVV10 can choose the wrong magnetic order in a metal."]}}